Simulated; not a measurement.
{"formula": "SrCu2F8", "space_group": "I-4", "property": "magnetic ground state among collinear orders", "method": {"name": "r²SCAN", "program": "dft", "known_error": "On insulators without a U in our tests, it told rightly whether a magnet has a net moment or is an antiferromagnet in 124 of 135, missed measured ordered moments by 0.4 μB on average, and gave an order to 9 of 22 that really have none. Its competing phases and elements may have used any of our builds. Put on one zero, their energies agreed within 0.13 meV per atom in nine of ten, but about one magnetic run in fifty ended in another state."}, "notes": ["In our tests on oxides and fluorides of Cu or Ag that is beyond divalent, the gap in r²SCAN was typically 45 to 65% narrower than HSE06's, which may itself be too wide."], "values": {"magnetic_order": "none", "kind_of_order_is_decided_in_this_method": true, "net_moment_μB_per_formula_unit": 0.0}, "structure": {"cell": {"a": 9.149, "c": 6.821}, "sites": [["Sr", "2a", 0, 0, 0], ["Sr", "2c", 0, 0.5, 0.25], ["Cu", "8g", 0.1591, 0.2168, 0.622], ["F", "8g", 0.0174, 0.8296, 0.7004], ["F", "8g", 0.0506, 0.7799, 0.2781], ["F", "8g", 0.1, 0.3878, 0.5458], ["F", "8g", 0.1647, 0.2489, 0.0295]], "relaxed_in": "r²SCAN", "starting_structure": "a guess, made by putting other elements into a known structure and scaling its cell"}, "ground_state": {"method": "r²SCAN", "program": "dft", "energy_above_hull_meV_per_atom": 50}, "notes_on_the_results": {"notes": ["No moments survive from a start with parallel spins."]}}